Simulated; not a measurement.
{"formula": "MnIr3Al2", "space_group": "P-3m1", "property": "magnetic ground state among collinear orders", "method": {"name": "r²SCAN", "program": "dft", "known_error": "On metals of V to Ni other than oxides and halides in our tests, it told rightly whether a magnet has a net moment or is an antiferromagnet in 82 of 96, made strong magnets' net moments 14% too large on average, and gave moments to 13 of 22 that have no magnetic order. Its competing phases and elements may have used any of our builds. Put on one zero, their energies agreed within 0.13 meV per atom in nine of ten, but about one magnetic run in fifty ended in another state."}, "notes": ["The moments are spins alone, and a site's is that within a sphere whose radius is about 0.4 of its atom's shortest bond.", "A label such as Ir2 counts that element's sites, in the structure's order.", "The values with spin–orbit coupling rest on a further run, with no atom moved and the spins started along c. All the others leave it out.", "Plain r²SCAN's moments in the antiferromagnetic metals that we tested were about right where the measured ones are large, but 1 to 2 μB too high where those are about 2 μB or less. Plain r²SCAN also gives moments, small or large, to many metals that have no magnetic order."], "caution": "Some of these results are doubtful; see the notes after them.", "structure": {"cell": {"a": 4.252, "c": 5.22}, "sites": [["Mn", "1a", 0, 0, 0], ["Ir", "1b", 0, 0, 0.5], ["Ir", "2d", "1/3", "2/3", 0.175], ["Al", "2d", "1/3", "2/3", 0.6734]], "relaxed_in": "r²SCAN", "starting_structure": "a guess, made by putting other elements into another crystal's structure, and relaxing or resizing it with learned potentials"}, "values": {"magnetic_order": "antiferromagnetic", "kind_of_order_is_decided_in_this_method": true, "net_moment_μB_per_formula_unit": 0.0, "site_moments_μB": {"Mn": [3.79, -3.79], "Ir2": [0.24, -0.24]}, "with_spin_orbit": {"sizes_of_spin_moments_μB": {"Mn": 3.78, "Ir": {"from": 0.0, "to": 0.23}}}, "without_it_on_the_same_k_points": {"sizes_of_spin_moments_μB": {"Mn": 3.79, "Ir": {"from": 0.0, "to": 0.24}}}, "list_of_orders": [{"order": "the ground state's order (spins opposed in none of the Mn–Mn pairs at 4.25 Å, all at 5.22 Å and none at 7.36 Å)", "energy_meV_per_magnetic_atom": -27}, {"order": "parallel spins", "energy_meV_per_magnetic_atom": 0}, {"order": "spins opposed in 2/3 of the Mn–Mn pairs at 4.25 Å, all at 5.22 Å and 1/3 at 7.36 Å", "energy_meV_per_magnetic_atom": 37}, {"order": "spins opposed in 2/3 of the Mn–Mn pairs at 4.25 Å, all at 5.22 Å and 2/3 at 7.36 Å", "energy_meV_per_magnetic_atom": 40}]}, "ground_state": {"method": "r²SCAN", "program": "dft", "energy_above_hull_meV_per_atom": 0}, "notes_on_the_results": {"notes": ["By their coarse meshes of k-points, the list's energies can be several meV off.", "Spins are parallel out to 4.25 Å, and opposed in all of the Mn–Mn pairs at 5.22 Å and in all at 6.73 Å. The spins form alternating (001) layers, 5.2 Å apart.", "This is the lowest state found from six collinear starts. The list's distances and energies, per Mn, are from rougher runs with fewer k-points, on the structure relaxed from parallel spins. With the two compared states relaxed and with the full k-points, this state lies 31 meV per Mn below parallel spins. The list leaves out further states, from +42 up."]}}